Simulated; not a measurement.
{"formula": "Zr5Ru6In", "space_group": "Immm", "property": "orbital make-up of the electronic states", "method": {"name": "r²SCAN, with Löwdin's projections of the states", "program": "our DFT code", "known_error": "In our tests on 61 crystals, our DFT code and VASP agreed within 0.05 eV on a centre and 1 point on a share nine times in ten, but another choice of orbitals often changes a share by 10 to 60% of itself, and typically moves a centre by 0.1 eV, or by 0.3 for an early metal's d and 0.7 for a metal's p."}, "notes": ["Our DFT code projects the states on free atoms' orbitals, made orthogonal by Löwdin's method, and our own script averages over energy, so counts and shares are approximate.", "A shell's centre is the mean energy of the middle 80% of its filled states, over all its element's atoms, and its marks are the means around their 10% and 90% points. Its count includes its share of the bonds, so a formally empty shell has one too.", "Energies are from the Fermi level, and states are counted down to −12 eV, or −17 for Zr 4d, In 5s and In 5p. A shell may have gaps between its marks, so its centre is a mean and needn't be a level. Weight in a distant band can pull a mark far out, and the centre too.", "Densities of states are of both spins, and are converged to about 5%, except beside narrow peaks and in dips. Those at the Fermi level are averaged over about 0.1 eV, so beside a steep edge they take in its tail.", "The rest of the states lies in shells that aren't named, such as most elements' outer s, or in no orbital, as between the atoms. Most metals' empty p shells aren't projected on, so their neighbours' counts and shares take in part of that weight.", "These states are calculated without spin–orbit coupling, which would split In 5p."], "structure": {"cell": {"a": 4.587, "b": 6.517, "c": 13.755}, "sites": [["Zr", "2a", 0, 0, 0], ["Zr", "4i", 0, 0, 0.3409], ["Zr", "4j", 0.5, 0, 0.169], ["Ru", "4h", 0, 0.2601, 0.5], ["Ru", "8l", 0, 0.2456, 0.1694], ["In", "2d", 0.5, 0, 0.5]], "relaxed_in": "r²SCAN", "starting_structure": "a guess, made by putting other elements into a known structure and scaling its cell"}, "values": {"filled_shells": {"Zr 4d": {"electrons_per_atom": 2.9, "centre_eV": -2.7, "lower_mark_eV": -4.2, "upper_mark_eV": -0.9}, "Ru 4d": {"electrons_per_atom": 7.4, "centre_eV": -2.38, "lower_mark_eV": -3.9, "upper_mark_eV": -1.0}, "In 5s": {"electrons_per_atom": 1.1, "centre_eV": -6.6, "lower_mark_eV": -7.6, "upper_mark_eV": -2.1}, "In 5p": {"electrons_per_atom": 2.2, "centre_eV": -3.27, "lower_mark_eV": -4.9, "upper_mark_eV": -1.0}}, "states_at_the_fermi_level_per_eV_per_atom": 0.2, "mean_states_per_eV_per_atom_in_ranges_from_the_fermi_level": {"−1.5 to 0 eV": 0.82, "−0.3 to 0 eV": 0.3, "0 to 0.3 eV": 0.18, "0 to 1.5 eV": 0.58}, "shares_at_the_fermi_level_percent": {"Ru 4d": 38, "Zr 4d": 26, "In 5p": 8, "In 5s": 1, "the rest": 27}, "states_at_the_fermi_level_per_eV_per_atom_of_its_element": {"Zr 4d": 0.12, "Ru 4d": 0.15, "In 5s": 0.034, "In 5p": 0.2}}, "ground_state": {"method": "r²SCAN", "program": "our DFT code", "energy_above_hull_meV_per_atom": 0, "magnetic_order": "none"}, "notes_on_the_results": {"notes": ["Within 1.5 eV of the Fermi level the density of states, per eV and atom and averaged over about 0.1 eV, is highest (1.57) at the lower end of that range. Within 1.5 eV of the Fermi level it is lowest (0.12) at +0.45 eV."]}, "run_times": {"this_property": ["Our DFT code, r²SCAN single point with density of states (12 atoms, 8×8×8 k-mesh, 15×15×15 k-mesh for the density of states): 53 s on 16 vCPUs (AMD EPYC)."]}}